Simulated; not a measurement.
{"material": "I4/mmm WSi₂(001) on C2/c LiTa₃O₈(010)", "family": "metals on semiconductors and insulators", "design": {"substrate": "LiTa3O8", "film": "WSi2", "fit": 1}, "method": "One abrupt interface between two stoichiometric slabs in vacuum, at 0 K, with the film strained to the substrate. Indices are on the axes of each space group's standard setting. Each crystal was relaxed beforehand in r²SCAN+rVV10 in VASP. The learned potential PET-MAD ranked its faces and endings, and with D3 chose the arrangement, and but for magnetic metals and some other magnets set the film's thinning and inner displacements and each slab's far face, which DFT holds as they are. r²SCAN+rVV10 in our DFT code (PAW, 480 eV, dipole correction) relaxed up to 6 Å on each side of the interface, and the same atoms of each slab alone, for up to three pairs of endings. The values are those of the pair with the highest work of separation less the cost of its two cuts, which is the potential's less what the bare slabs gain in DFT. Band edges are those of the unstrained bulk crystals in HSE06, plus any spin–orbit shift from r²SCAN in VASP, lined up by the atoms' potentials in each slab's middle, and followed to the interface along any field there.", "check_against_measurements": {"summary": "The barriers were compared with published measurements on 249 pairs, whatever face was measured and with a pair's two barriers related by its measured gap, and were 0.45 eV off for electrons and 0.53 for holes (root mean square), with the largest misses on wide gaps. Their differences between two substrates under one metal beat predicting none, though for electrons only narrowly without the gaps of over 5 eV, but those between two metals on one substrate didn't: they were 0.44 eV off against 0.38, though 70% of those measured at 0.2 eV or more had the right sign. The works were compared with those of 62 pairs, mostly from liquid drops on ceramics or glass and then raised by 28% (the median by which the solid metals' calculated surface energies exceed their liquids' measured surface tensions), and were 0.76 J/m² too high on average, most of all on nitrides, SiC and diamond, and their differences were worse than predicting none (1.04 against 0.54 J/m²). The dipole is unchecked. Where two metals' barriers were calculated to differ by 0.65 eV or more, the measured difference was typically a third of that, so a ranking of metals is the calculation's, and may not hold in real contacts. The 25 electron barriers that were calculated at 0.6 eV or less, with 1.5 eV or more for holes, were 0.5 eV too low on average. About a fifth of the library was added after this comparison: most of its magnets, ordered alloys and semimetals, every crystal of over 24 atoms, and those with Pr, Nd or a noble gas. Eleven electron barriers with those metals, seven of them Cr's, were then 0.77 eV off, or 0.43 without Cr on BN, which was 2.2 eV too low. Three more were stopped unfinished.", "properties": {"electron barrier": {"bar": "missed, with an error in a change of substrate of 0.63 eV, against a bar of 0.40 and 1.31 for predicting no change", "least_change_taken_as_resolved": "0.65 eV"}, "hole barrier": {"bar": "missed, with an error in a change of substrate of 0.80 eV, against a bar of 0.40 and 1.71 for predicting no change", "least_change_taken_as_resolved": "0.8 eV"}}, "failed": {"a barrier's change between two metals on one substrate": "an error of 0.44 eV, against a bar of 0.40 and 0.38 for predicting no change", "work of separation": "an error in a change of 1.04 J/m², against a bar of 0.45 and 0.54 for predicting no change"}}, "known_limit": "Against measurements of liquid metals on crystals with a gap, this method's works of separation did worse than predicting no change. They are those of ideal, clean faces, and can be many times the measured ones, above all on diamond, SiC and nitrides.", "warnings": ["Nothing tests how far the two crystals would react in time, or whether this interface could be grown. Other faces, endings or oxygen contents can give very different values."], "caution": "Some of these results are doubtful; see the notes after them.", "substrate": {"formula": "LiTa3O8", "space_group": "C2/c", "lattice_lengths_A": [9.385, 11.5, 5.027], "face": "(010)", "cells_in_the_ending": 1, "outer_planes_before_relaxing": "O₄, LiTa at 0.4 Å, Ta₂O₂ at 1.4 Å, O₂ at 1.7 Å", "on_the_relaxed_bare_face": "each element's outermost atom lies at a depth of 0.0 Å for O, 0.4 Å for Li and 0.9 Å for Ta", "hse06_gap_eV": 4.91, "r2scan_rvv10_gap_without_spin_orbit_coupling_eV": 3.9, "spin_orbit_coupling_included": true, "bare_ionisation_energy_eV": 8.93, "bare_electron_affinity_eV": 4.03}, "film": {"formula": "WSi2", "space_group": "I4/mmm", "lattice_lengths_A": [3.204, 3.204, 7.795], "face": "(001)", "cells_in_the_ending": 1, "outer_planes_before_relaxing": "Si, W at 1.3 Å, Si at 2.6 Å", "on_the_relaxed_bare_face": "each element's outermost atom lies at a depth of 0.0 Å for Si and 1.2 Å for W", "note": "The lattice lengths are the unstrained crystal's, and the bare levels the strained film's.", "bare_work_function_eV": 4.59}, "fit": "9 cells of WSi₂(001) on 2 of LiTa₃O₈(010), with [010] along [100], in 94.3 Å² and 273 atoms; the film is strained by +4.7% and −2.4% in the plane and −0.3% along its normal", "values": {"electron_barrier_eV": 0.41, "hole_barrier_eV": 4.49, "work_of_separation_J_per_m2": 1.53, "shortest_distance_across_A": 1.7, "interface_dipole_eV": 0.16}, "standard_errors": {}, "definitions": {"electron_barrier_eV": "The substrate's conduction edge less the Fermi level.", "hole_barrier_eV": "The Fermi level less the substrate's valence edge.", "work_of_separation_J_per_m2": "The energy to part the interface into two relaxed slabs, with the film still strained.", "shortest_distance_across_A": "The shortest distance between an atom of the substrate and one of the film.", "interface_dipole_eV": "How far joining raises the film's levels against the substrate's, from where a common vacuum level puts them."}, "search": ["the learned potential PET-MAD, with D3's dispersion, relaxed 32 placings, and has a work of separation of 1.60 J/m² for this one", "LiTa₃O₈ ends, before relaxing and in one cell of its face, in O₄, LiTa at 0.4 Å, Ta₂O₂ at 1.4 Å, O₂ at 1.7 Å", "WSi₂ ends, before relaxing and in one cell of its face, in Si, W at 1.3 Å, Si at 2.6 Å"], "other_endings": [], "bonding": "shortest distance across 1.70 Å (Si–O, the film's atom first); contacts within 1.17 times their covalent radii and 0.7 Å of both atoms' shortest: Si–O 5.3 per nm² at 1.70–1.87 Å, Si–Ta 3.2 per nm² at 2.53–3.01 Å, Si–Li 1.1 per nm² at 2.79 Å", "structure": {"cell_A": [[-0.126, 9.384, 0.0], [-10.054, 0.0, 0.0], [0.0, 0.0, 48.0]], "symbols": "O O O O Ta Li Ta Ta O O O O O O O O Ta Ta Li Ta O O O O O O O O Ta Li Ta Ta O O O O O O O O Ta Ta Li Ta O O O O O O O O Ta Li Ta Ta O O O O O O O O Ta Ta Li Ta O O O O O O O O Ta Li Ta Ta O O O O O O O O Ta Ta Li Ta O O O O O O O O Ta Li Ta Ta O O O O O O O O Ta Ta Li Ta O O O O O O O O Ta Li Ta Ta O O O O O O O O Ta Ta Li Ta O O O O O O O O Ta Li Ta Ta O O O O O O O O Ta Ta Li Ta O O O O O O O O Ta Li Ta Ta O O O O O O O O Ta Ta Li Ta O O O O Si W Si Si W Si Si W Si Si W Si Si W Si Si W Si Si W Si Si W Si Si W Si Si W Si Si W Si Si W Si Si W Si Si W Si Si W Si Si W Si Si W Si Si W Si Si W Si Si W Si Si W Si Si W Si Si W Si Si W Si Si W Si Si W Si Si W Si", "substrate_atoms": 192, "positions_from_the_learned_potential_A": [[-4.62, 5.91, 7.07], [-3.06, 3.48, 7.08], [-2.68, 8.29, 7.17], [-4.99, 1.09, 7.17], [-1.38, 9.38, 7.95], [-1.32, 4.69, 7.51], [-3.75, 6.87, 8.25], [-3.92, 2.51, 8.26], [-0.29, 8.11, 8.75], [-2.35, 1.28, 8.75], [-2.11, 6.03, 8.74], [-0.53, 3.36, 8.74], [-3.04, 3.36, 9.9], [-4.63, 6.02, 9.9], [-4.86, 1.16, 10.01], [-2.81, 8.23, 10.01], [-1.4, 2.51, 10.34], [-1.24, 6.87, 10.34], [-3.83, 4.69, 11.14], [-3.9, 9.38, 11.21], [-2.21, 1.16, 11.44], [-0.42, 8.22, 11.44], [-0.56, 3.63, 11.57], [-2.08, 5.76, 11.57], [-4.53, 1.09, 12.78], [-3.13, 8.29, 12.78], [-2.94, 3.6, 12.99], [-4.72, 5.79, 12.99], [-1.32, 4.69, 13.1], [-1.26, -0.0, 13.23], [-3.82, 2.25, 14.06], [-3.85, 7.13, 14.06], [-0.46, 3.44, 14.34], [-2.18, 5.94, 14.34], [-2.2, 1.35, 14.48], [-0.44, 8.03, 14.48], [-2.96, 8.03, 15.63], [-4.71, 1.35, 15.63], [-4.7, 5.94, 15.76], [-2.97, 3.44, 15.76], [-1.34, 7.13, 16.05], [-1.3, 2.25, 16.05], [-3.77, -0.0, 16.88], [-3.83, 4.69, 17.0], [-2.21, 5.79, 17.11], [-0.43, 3.6, 17.11], [-0.62, 8.29, 17.32], [-2.02, 1.09, 17.32], [-4.6, 5.79, 18.53], [-3.07, 3.6, 18.53], [-3.01, 8.29, 18.74], [-4.66, 1.1, 18.74], [-1.26, -0.0, 18.85], [-1.32, 4.69, 18.98], [-3.88, 6.95, 19.81], [-3.79, 2.44, 19.81], [-0.52, 8.14, 20.09], [-2.12, 1.25, 20.09], [-2.26, 6.04, 20.23], [-0.38, 3.34, 20.23], [-2.89, 3.34, 21.38], [-4.77, 6.04, 21.38], [-4.63, 1.25, 21.51], [-3.03, 8.14, 21.51], [-1.27, 2.44, 21.8], [-1.37, 6.95, 21.8], [-3.83, 4.69, 22.62], [-3.77, -0.0, 22.75], [-2.15, 1.1, 22.86], [-0.49, 8.29, 22.86], [-0.56, 3.6, 23.07], [-2.08, 5.79, 23.07], [-4.59, 1.1, 24.28], [-3.14, 8.32, 24.32], [-2.95, 3.62, 24.48], [-4.75, 5.82, 24.58], [-1.31, 4.7, 24.58], [-1.26, 0.0, 24.59], [-3.82, 2.26, 25.49], [-3.83, 7.17, 25.59], [-0.44, 3.38, 25.82], [-2.18, 5.99, 25.82], [-2.22, 1.33, 25.97], [-0.44, 8.08, 25.98], [-2.9, 8.13, 27.16], [-4.64, 1.39, 27.13], [-4.69, 6.05, 27.36], [-2.97, 3.4, 27.23], [-1.28, 7.24, 27.57], [-1.36, 2.11, 27.58], [-3.98, 9.35, 28.21], [-3.72, 4.7, 28.32], [-2.18, 5.8, 28.41], [-0.53, 3.55, 28.44], [-10.16, 7.88, 28.96], [-2.38, 1.27, 28.97], [-9.64, 5.91, 7.07], [-8.09, 3.48, 7.08], [-7.7, 8.29, 7.17], [-10.02, 1.09, 7.17], [-6.41, 9.38, 7.95], [-6.35, 4.69, 7.51], [-8.78, 6.87, 8.25], [-8.94, 2.51, 8.26], [-5.31, 8.11, 8.75], [-7.38, 1.28, 8.75], [-7.14, 6.03, 8.74], [-5.55, 3.36, 8.74], [-8.06, 3.36, 9.9], [-9.66, 6.02, 9.9], [-9.88, 1.16, 10.01], [-7.84, 8.23, 10.01], [-6.43, 2.51, 10.34], [-6.27, 6.87, 10.34], [-8.86, 4.69, 11.14], [-8.92, 9.38, 11.21], [-7.24, 1.16, 11.44], [-5.45, 8.22, 11.44], [-5.58, 3.63, 11.57], [-7.11, 5.76, 11.57], [-9.56, 1.09, 12.78], [-8.16, 8.29, 12.78], [-7.97, 3.6, 12.99], [-9.75, 5.79, 12.99], [-6.35, 4.69, 13.1], [-6.28, -0.0, 13.23], [-8.84, 2.25, 14.06], [-8.88, 7.13, 14.06], [-5.48, 3.44, 14.34], [-7.21, 5.94, 14.34], [-7.22, 1.35, 14.48], [-5.47, 8.03, 14.48], [-7.98, 8.03, 15.63], [-9.74, 1.35, 15.63], [-9.72, 5.94, 15.76], [-8.0, 3.44, 15.76], [-6.36, 7.13, 16.05], [-6.33, 2.25, 16.05], [-8.92, 9.38, 16.88], [-8.86, 4.69, 17.0], [-7.24, 5.79, 17.11], [-5.46, 3.6, 17.11], [-5.65, 8.29, 17.32], [-7.05, 1.09, 17.32], [-9.62, 5.79, 18.53], [-8.1, 3.6, 18.53], [-8.03, 8.29, 18.74], [-9.69, 1.1, 18.74], [-6.28, -0.0, 18.85], [-6.35, 4.69, 18.98], [-8.91, 6.95, 19.81], [-8.81, 2.44, 19.81], [-5.55, 8.14, 20.09], [-7.15, 1.25, 20.09], [-7.29, 6.04, 20.23], [-5.41, 3.34, 20.23], [-7.92, 3.34, 21.38], [-9.8, 6.04, 21.38], [-9.66, 1.25, 21.51], [-8.06, 8.14, 21.51], [-6.3, 2.44, 21.8], [-6.39, 6.95, 21.8], [-8.86, 4.69, 22.62], [-8.92, 9.38, 22.75], [-7.17, 1.1, 22.86], [-5.52, 8.29, 22.86], [-5.58, 3.6, 23.07], [-7.11, 5.79, 23.07], [-9.54, 1.07, 24.33], [-8.12, 8.29, 24.27], [-7.91, 3.53, 24.61], [-9.75, 5.78, 24.43], [-6.34, 4.7, 24.54], [-6.39, 9.35, 24.64], [-8.87, 2.21, 25.61], [-8.9, 7.14, 25.48], [-5.45, 3.49, 25.94], [-7.25, 5.94, 25.81], [-7.22, 1.3, 26.17], [-5.45, 8.1, 26.07], [-8.03, 8.05, 27.06], [-9.8, 1.22, 27.17], [-9.82, 5.93, 27.11], [-8.03, 3.28, 27.4], [-6.46, 7.09, 27.47], [-6.23, 2.3, 27.51], [-8.92, 9.3, 28.2], [-8.99, 4.68, 28.24], [-7.42, 5.75, 28.49], [-5.52, 3.84, 28.84], [-5.94, 7.94, 29.04], [-6.48, 1.32, 29.08], [-9.57, 7.61, 40.93], [-1.17, 6.05, 39.67], [-9.57, 7.61, 38.42], [-1.17, 6.04, 37.12], [-9.57, 7.61, 35.84], [-1.17, 6.04, 34.55], [-9.56, 7.59, 33.24], [-1.2, 6.04, 32.01], [-9.73, 7.66, 30.64], [-9.48, 1.35, 40.93], [-1.21, 9.18, 39.67], [-9.48, 1.35, 38.42], [-1.21, 9.17, 37.12], [-9.48, 1.35, 35.84], [-1.2, 9.17, 34.56], [-9.48, 1.35, 33.25], [-1.22, 9.18, 32.05], [-9.5, 1.37, 30.74], [-9.52, 4.48, 40.93], [-1.13, 2.92, 39.67], [-9.52, 4.48, 38.42], [-1.12, 2.92, 37.12], [-9.53, 4.48, 35.84], [-1.12, 2.92, 34.56], [-9.51, 4.5, 33.24], [-1.11, 2.93, 32.03], [-9.55, 4.54, 30.73], [-6.21, 7.61, 40.93], [-7.87, 6.05, 39.67], [-6.21, 7.61, 38.42], [-7.87, 6.04, 37.12], [-6.22, 7.61, 35.84], [-7.86, 6.05, 34.53], [-6.2, 7.61, 33.24], [-7.85, 6.07, 31.95], [-6.15, 7.72, 30.71], [-6.13, 1.35, 40.93], [-7.91, 9.18, 39.67], [-6.13, 1.35, 38.42], [-7.91, 9.17, 37.12], [-6.13, 1.35, 35.84], [-7.92, 9.17, 34.54], [-6.14, 1.34, 33.27], [-7.95, 9.16, 31.99], [-6.2, 1.3, 30.74], [-6.17, 4.48, 40.93], [-7.83, 2.92, 39.67], [-6.17, 4.48, 38.42], [-7.83, 2.92, 37.12], [-6.17, 4.48, 35.84], [-7.82, 2.92, 34.54], [-6.17, 4.49, 33.21], [-7.82, 2.93, 31.98], [-6.0, 4.26, 30.59], [-2.86, 7.61, 40.93], [-4.52, 6.05, 39.67], [-2.86, 7.61, 38.42], [-4.52, 6.04, 37.12], [-2.86, 7.61, 35.84], [-4.52, 6.04, 34.54], [-2.87, 7.61, 33.25], [-4.53, 6.02, 31.93], [-2.87, 7.63, 30.73], [-2.78, 1.35, 40.93], [-4.56, 9.18, 39.67], [-2.78, 1.35, 38.42], [-4.56, 9.17, 37.12], [-2.78, 1.35, 35.84], [-4.56, 9.17, 34.55], [-2.76, 1.35, 33.28], [-4.53, 9.19, 32.0], [-2.66, 1.36, 30.68], [-2.82, 4.48, 40.93], [-4.48, 2.92, 39.67], [-2.82, 4.48, 38.42], [-4.48, 2.92, 37.12], [-2.82, 4.48, 35.84], [-4.48, 2.92, 34.56], [-2.83, 4.47, 33.25], [-4.45, 2.86, 32.03], [-2.82, 4.39, 30.72]], "relaxed_positions_A": [[-4.62, 5.91, 7.07], [-3.06, 3.48, 7.08], [-2.68, 8.29, 7.17], [-4.99, 1.09, 7.17], [-1.38, 9.38, 7.95], [-1.32, 4.69, 7.51], [-3.75, 6.87, 8.25], [-3.92, 2.51, 8.26], [-0.29, 8.11, 8.75], [-2.35, 1.28, 8.75], [-2.11, 6.03, 8.74], [-0.53, 3.36, 8.74], [-3.04, 3.36, 9.9], [-4.63, 6.02, 9.9], [-4.86, 1.16, 10.01], [-2.81, 8.23, 10.01], [-1.4, 2.51, 10.34], [-1.24, 6.87, 10.34], [-3.83, 4.69, 11.14], [-3.9, 9.38, 11.21], [-2.21, 1.16, 11.44], [-0.42, 8.22, 11.44], [-0.56, 3.63, 11.57], [-2.08, 5.76, 11.57], [-4.53, 1.09, 12.78], [-3.13, 8.29, 12.78], [-2.94, 3.6, 12.99], [-4.72, 5.79, 12.99], [-1.32, 4.69, 13.1], [-1.26, 0.0, 13.23], [-3.82, 2.25, 14.06], [-3.85, 7.13, 14.06], [-0.46, 3.44, 14.34], [-2.18, 5.94, 14.34], [-2.2, 1.35, 14.48], [-0.44, 8.03, 14.48], [-2.96, 8.03, 15.63], [-4.71, 1.35, 15.63], [-4.7, 5.94, 15.76], [-2.97, 3.44, 15.76], [-1.34, 7.13, 16.05], [-1.3, 2.25, 16.05], [-3.77, 0.0, 16.88], [-3.83, 4.69, 17.0], [-2.21, 5.79, 17.11], [-0.43, 3.6, 17.11], [-0.62, 8.29, 17.32], [-2.02, 1.09, 17.32], [-4.6, 5.79, 18.53], [-3.07, 3.6, 18.53], [-3.01, 8.29, 18.74], [-4.66, 1.1, 18.74], [-1.26, 0.0, 18.85], [-1.32, 4.69, 18.98], [-3.88, 6.95, 19.81], [-3.79, 2.44, 19.81], [-0.52, 8.14, 20.09], [-2.12, 1.25, 20.09], [-2.26, 6.04, 20.23], [-0.38, 3.34, 20.23], [-2.89, 3.34, 21.38], [-4.77, 6.04, 21.38], [-4.63, 1.25, 21.51], [-3.03, 8.14, 21.51], [-1.27, 2.44, 21.8], [-1.37, 6.95, 21.8], [-3.83, 4.69, 22.62], [-3.77, 0.0, 22.75], [-2.15, 1.1, 22.86], [-0.49, 8.29, 22.86], [-0.56, 3.6, 23.07], [-2.08, 5.79, 23.07], [-4.55, 1.09, 24.27], [-3.14, 8.31, 24.29], [-2.94, 3.58, 24.46], [-4.76, 5.83, 24.54], [-1.32, 4.71, 24.62], [-1.26, 0.0, 24.72], [-3.76, 2.23, 25.51], [-3.83, 7.18, 25.6], [-0.41, 3.43, 25.82], [-2.27, 5.92, 25.77], [-2.17, 1.31, 25.97], [-0.51, 8.11, 26.09], [-2.96, 8.12, 27.14], [-4.64, 1.35, 27.1], [-4.72, 6.04, 27.33], [-2.93, 3.33, 27.24], [-1.35, 7.31, 27.83], [-1.3, 2.1, 27.63], [-3.98, 9.33, 28.27], [-3.73, 4.67, 28.28], [-2.18, 5.72, 28.36], [-0.5, 3.56, 28.45], [-10.04, 8.04, 29.0], [-2.33, 1.21, 28.97], [-9.64, 5.91, 7.07], [-8.09, 3.48, 7.08], [-7.7, 8.29, 7.17], [-10.02, 1.09, 7.17], [-6.41, 9.38, 7.95], [-6.35, 4.69, 7.51], [-8.78, 6.87, 8.25], [-8.94, 2.51, 8.26], [-5.31, 8.11, 8.75], [-7.38, 1.28, 8.75], [-7.14, 6.03, 8.74], [-5.55, 3.36, 8.74], [-8.06, 3.36, 9.9], [-9.66, 6.02, 9.9], [-9.88, 1.16, 10.01], [-7.84, 8.23, 10.01], [-6.43, 2.51, 10.34], [-6.27, 6.87, 10.34], [-8.86, 4.69, 11.14], [-8.92, 9.38, 11.21], [-7.24, 1.16, 11.44], [-5.45, 8.22, 11.44], [-5.58, 3.63, 11.57], [-7.11, 5.76, 11.57], [-9.56, 1.09, 12.78], [-8.16, 8.29, 12.78], [-7.97, 3.6, 12.99], [-9.75, 5.79, 12.99], [-6.35, 4.69, 13.1], [-6.28, 0.0, 13.23], [-8.84, 2.25, 14.06], [-8.88, 7.13, 14.06], [-5.48, 3.44, 14.34], [-7.21, 5.94, 14.34], [-7.22, 1.35, 14.48], [-5.47, 8.03, 14.48], [-7.98, 8.03, 15.63], [-9.74, 1.35, 15.63], [-9.72, 5.94, 15.76], [-8.0, 3.44, 15.76], [-6.36, 7.13, 16.05], [-6.33, 2.25, 16.05], [-8.92, 9.38, 16.88], [-8.86, 4.69, 17.0], [-7.24, 5.79, 17.11], [-5.46, 3.6, 17.11], [-5.65, 8.29, 17.32], [-7.05, 1.09, 17.32], [-9.62, 5.79, 18.53], [-8.1, 3.6, 18.53], [-8.03, 8.29, 18.74], [-9.69, 1.1, 18.74], [-6.28, 0.0, 18.85], [-6.35, 4.69, 18.98], [-8.91, 6.95, 19.81], [-8.81, 2.44, 19.81], [-5.55, 8.14, 20.09], [-7.15, 1.25, 20.09], [-7.29, 6.04, 20.23], [-5.41, 3.34, 20.23], [-7.92, 3.34, 21.38], [-9.8, 6.04, 21.38], [-9.66, 1.25, 21.51], [-8.06, 8.14, 21.51], [-6.3, 2.44, 21.8], [-6.39, 6.95, 21.8], [-8.86, 4.69, 22.62], [-8.92, 9.38, 22.75], [-7.17, 1.1, 22.86], [-5.52, 8.29, 22.86], [-5.58, 3.6, 23.07], [-7.11, 5.79, 23.07], [-9.56, 1.1, 24.27], [-8.2, 8.3, 24.29], [-7.92, 3.54, 24.54], [-9.78, 5.82, 24.48], [-6.34, 4.73, 24.6], [-6.42, 9.34, 24.74], [-8.85, 2.23, 25.57], [-9.01, 7.2, 25.58], [-5.42, 3.49, 25.93], [-7.29, 5.92, 25.83], [-7.21, 1.31, 26.09], [-5.48, 8.06, 26.02], [-8.01, 8.08, 27.07], [-9.76, 1.24, 27.08], [-9.87, 6.03, 27.23], [-7.99, 3.3, 27.35], [-6.46, 7.08, 27.49], [-6.24, 2.28, 27.49], [-8.88, 9.42, 28.22], [-8.97, 4.69, 28.22], [-7.4, 5.77, 28.53], [-5.5, 3.77, 28.79], [-5.88, 8.0, 29.01], [-6.5, 1.3, 29.04], [-9.49, 7.63, 40.9], [-1.09, 6.07, 39.64], [-9.49, 7.63, 38.4], [-1.09, 6.06, 37.1], [-9.49, 7.63, 35.82], [-1.1, 6.07, 34.52], [-9.51, 7.59, 33.24], [-1.09, 6.03, 31.94], [-9.7, 7.73, 30.66], [-9.4, 1.37, 40.9], [-1.13, 9.2, 39.64], [-9.4, 1.37, 38.4], [-1.13, 9.19, 37.1], [-9.41, 1.37, 35.82], [-1.13, 9.19, 34.54], [-9.4, 1.39, 33.17], [-1.14, 9.2, 32.06], [-9.42, 1.39, 30.56], [-9.45, 4.5, 40.9], [-1.05, 2.94, 39.64], [-9.45, 4.5, 38.4], [-1.05, 2.94, 37.1], [-9.45, 4.5, 35.82], [-1.04, 2.95, 34.53], [-9.41, 4.54, 33.21], [-1.04, 2.97, 31.98], [-9.37, 4.55, 30.72], [-6.14, 7.63, 40.9], [-7.79, 6.07, 39.64], [-6.14, 7.63, 38.4], [-7.79, 6.06, 37.1], [-6.14, 7.63, 35.82], [-7.79, 6.07, 34.51], [-6.11, 7.64, 33.22], [-7.8, 6.16, 31.97], [-6.02, 7.76, 30.69], [-6.05, 1.37, 40.9], [-7.84, 9.2, 39.64], [-6.05, 1.37, 38.4], [-7.83, 9.19, 37.1], [-6.06, 1.37, 35.82], [-7.86, 9.19, 34.53], [-6.09, 1.34, 33.24], [-7.86, 9.15, 31.96], [-6.2, 1.3, 30.71], [-6.1, 4.5, 40.9], [-7.75, 2.94, 39.64], [-6.1, 4.5, 38.4], [-7.75, 2.94, 37.1], [-6.1, 4.5, 35.82], [-7.75, 2.95, 34.52], [-6.1, 4.53, 33.16], [-7.73, 2.98, 31.92], [-5.91, 4.25, 30.56], [-2.79, 7.63, 40.9], [-4.44, 6.07, 39.64], [-2.79, 7.63, 38.4], [-4.44, 6.06, 37.1], [-2.79, 7.63, 35.82], [-4.44, 6.06, 34.5], [-2.79, 7.61, 33.16], [-4.48, 6.04, 31.83], [-2.67, 7.65, 30.52], [-2.7, 1.37, 40.9], [-4.49, 9.2, 39.64], [-2.7, 1.37, 38.4], [-4.48, 9.19, 37.1], [-2.7, 1.37, 35.82], [-4.47, 9.19, 34.53], [-2.66, 1.38, 33.26], [-4.44, 9.25, 31.95], [-2.54, 1.31, 30.68], [-2.74, 4.5, 40.9], [-4.4, 2.94, 39.64], [-2.74, 4.5, 38.4], [-4.4, 2.94, 37.1], [-2.75, 4.5, 35.82], [-4.41, 2.94, 34.54], [-2.78, 4.47, 33.19], [-4.39, 2.81, 32.0], [-2.87, 4.39, 30.68]], "largest_force_eV_per_A": 0.076}, "notes_on_the_results": {"warnings": ["The crystals have begun to react or mix, and the values include that. These atoms have lost at least half of their shortest bonds to their own crystal, and are bonded to the other: 2 O of LiTa₃O₈ (from Li to Si)."]}, "run_times": ["structure search with the learned potential PET-MAD and D3 (273 atoms): 539 s on 16 vCPUs (Intel Xeon).", "r²SCAN+rVV10 potentials and edges of a bulk crystal in our DFT code (24 atoms): 10 s on 16 vCPUs (AMD EPYC).", "HSE06 band edges of a bulk crystal in our DFT code (24 atoms): 12 s on 60 vCPUs (AMD EPYC).", "r²SCAN+rVV10 relaxation of a slab in our DFT code, 3 runs (81 to 273 atoms): 84 to 1,560 s each on 16 vCPUs (Intel Xeon).", "r²SCAN+rVV10 single point of a slab in our DFT code (273 atoms): 508 s on 60 vCPUs (Intel Xeon).", "r²SCAN+rVV10 single point of a slab in our DFT code, 2 runs (81 to 192 atoms): 67 to 350 s each on 16 vCPUs (Intel Xeon)."]}